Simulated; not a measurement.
{"material": "P6₃/mmc Mg(0001) on I-42d CdSiAs₂(110)", "family": "metals on semiconductors and insulators", "design": {"substrate": "CdSiAs2", "film": "Mg", "fit": 1}, "method": "One abrupt interface between two stoichiometric slabs in vacuum, at 0 K, with the film strained to the substrate. Each crystal was relaxed beforehand in r²SCAN+rVV10 in VASP. The learned potential PET-MAD ranked its faces and endings, and with D3 chose the arrangement, and but for a ferromagnet set the film's thinning and inner displacements and each slab's far face, which DFT holds as they are. r²SCAN+rVV10 in our DFT code (PAW, 480 eV, dipole correction) relaxed up to 6 Å on each side of the interface, and the same atoms of each slab alone, for up to three pairs of endings. The values are those of the pair with the highest work of separation less what its two cuts cost in the potential. Band edges are those of the unstrained bulk crystals in HSE06, plus any spin–orbit shift from r²SCAN in VASP, lined up by the atoms' potentials in each slab's middle, and followed to the interface along any field there.", "check_against_measurements": {"summary": "The barriers were compared with published measurements on 249 pairs, whatever face was measured and with a pair's two barriers related by its measured gap, and were 0.45 eV off for electrons and 0.53 for holes (root mean square), with the largest misses on wide gaps. Their differences between two substrates under one metal beat predicting none, though for electrons only narrowly without the gaps of over 5 eV, but those between two metals on one substrate didn't: they were 0.44 eV off against 0.38, though 70% of those measured at 0.2 eV or more had the right sign. The works were compared with those of 62 pairs, mostly from liquid drops on ceramics or glass and then raised by 28% (the median by which the solid metals' calculated surface energies exceed their liquids' measured surface tensions), and were 0.76 J/m² too high on average, most of all on nitrides, SiC and diamond, and their differences were worse than predicting none (1.04 against 0.54 J/m²). The dipole is unchecked. Where two metals' barriers were calculated to differ by 0.65 eV or more, the measured difference was typically a third of that, so a ranking of metals is the calculation's, and may not hold in real contacts. The 25 electron barriers that were calculated at 0.6 eV or less, with 1.5 eV or more for holes, were 0.5 eV too low on average. About a fifth of the library was added after this comparison: most of its magnets, ordered alloys and semimetals, every crystal of over 24 atoms, and those with Pr, Nd or a noble gas. Eleven electron barriers with those metals, seven of them Cr's, were then 0.77 eV off, or 0.43 without Cr on BN, which was 2.2 eV too low. Three more were stopped unfinished.", "properties": {"electron barrier": {"bar": "missed, with an error in a change of substrate of 0.63 eV, against a bar of 0.40 and 1.31 for predicting no change", "least_change_taken_as_resolved": "0.65 eV"}, "hole barrier": {"bar": "missed, with an error in a change of substrate of 0.80 eV, against a bar of 0.40 and 1.71 for predicting no change", "least_change_taken_as_resolved": "0.8 eV"}}, "failed": {"a barrier's change between two metals on one substrate": "an error of 0.44 eV, against a bar of 0.40 and 0.38 for predicting no change", "work of separation": "an error in a change of 1.04 J/m², against a bar of 0.45 and 0.54 for predicting no change"}}, "known_limit": "Against measurements of liquid metals on crystals with a gap, this method's works of separation did worse than predicting no change. They are those of ideal, clean faces, and can be many times the measured ones, above all on diamond, SiC and nitrides. Our DFT code often warns that a k-mesh, which is shifted off Γ, lacks the crystal's symmetry. For 107 bulk crystals with that warning, the HSE06 gaps were within 0.1 eV of VASP's. Its effect on the slabs is untested.", "warnings": ["Nothing tests whether the two crystals would react, or whether this interface could be grown. Other faces, endings or oxygen contents can give very different values."], "substrate": {"formula": "CdSiAs2", "space_group": "I-42d", "lattice_lengths_A": [5.9, 5.9, 10.918], "face": "(110)", "cells_in_the_ending": 1, "outer_planes_before_relaxing": "CdSiAs, As at 0.3 Å, CdSiAs at 2.2 Å, As at 2.4 Å", "hse06_gap_eV": 1.45, "spin_orbit_coupling_included": true, "bare_ionisation_energy_eV": 5.32, "bare_electron_affinity_eV": 3.86}, "film": {"formula": "Mg", "space_group": "P6_3/mmc", "lattice_lengths_A": [3.142, 3.142, 5.236], "face": "(0001)", "cells_in_the_ending": 1, "outer_planes_before_relaxing": "Mg, Mg at 2.6 Å", "bare_work_function_eV": 3.87}, "fit": "16 cells of Mg(0001) on 3 of CdSiAs₂(110), with [10-10] along [001], in 136.6 Å² and 212 atoms; the film is strained by +0.3% and −0.4% in the plane and +0.2% along its normal", "values": {"electron_barrier_eV": 0.53, "hole_barrier_eV": 0.92, "work_of_separation_J_per_m2": 1.04, "shortest_distance_across_A": 2.64, "interface_dipole_eV": -0.52}, "standard_errors": {}, "definitions": {"electron_barrier_eV": "The substrate's conduction edge less the Fermi level.", "hole_barrier_eV": "The Fermi level less the substrate's valence edge.", "work_of_separation_J_per_m2": "The energy to part the interface into two relaxed slabs, with the film still strained.", "shortest_distance_across_A": "The shortest distance between an atom of the substrate and one of the film.", "interface_dipole_eV": "How far joining raises the film's levels against the substrate's, from where a common vacuum level puts them."}, "search": ["the learned potential PET-MAD, with D3's dispersion, relaxed 32 placings, and has a work of separation of 1.18 J/m² for this one", "CdSiAs₂ ends, before relaxing and in one cell of its face, in CdSiAs, As at 0.3 Å, CdSiAs at 2.2 Å, As at 2.4 Å", "Mg ends, before relaxing and in one cell of its face, in Mg, Mg at 2.6 Å"], "other_endings": [], "bonding": "shortest distance across 2.64 Å (Mg–Si, the film's atom first); contacts within 1.17 times their covalent radii and 0.7 Å of both atoms' shortest: Mg–Si 2.2 per nm² at 2.64–2.72 Å, Mg–As 11.0 per nm² at 2.65–3.03 Å, Mg–Cd 6.6 per nm² at 2.74–3.33 Å", "structure": {"cell_A": [[-8.675, 6.629, 0.0], [-3.262, -13.259, 0.0], [0.0, 0.0, 48.0]], "symbols": "As Cd Si As As Cd Si As As Cd Si As As Cd Si As As Cd Si As As Cd Si As As Cd Si As As Cd Si As As Cd Si As As Cd Si As As Cd Si As As Cd Si As As Cd Si As As Cd Si As As Cd Si As As Cd Si As As Cd Si As As Cd Si As As Cd Si As As Cd Si As As Cd Si As As Cd Si As As Cd Si As As Cd Si As As Cd Si As As Cd Si As As Cd Si As As Cd Si As As Cd Si As As Cd Si As As Cd Si As As Cd Si As As Cd Si As Mg Mg Mg Mg Mg Mg Mg Mg Mg Mg Mg Mg Mg Mg Mg Mg Mg Mg Mg Mg Mg Mg Mg Mg Mg Mg Mg Mg Mg Mg Mg Mg Mg Mg Mg Mg Mg Mg Mg Mg Mg Mg Mg Mg Mg Mg Mg Mg Mg Mg Mg Mg Mg Mg Mg Mg Mg Mg Mg Mg Mg Mg Mg Mg Mg Mg Mg Mg Mg Mg Mg Mg Mg Mg Mg Mg Mg Mg Mg Mg", "substrate_atoms": 132, "positions_from_the_learned_potential_A": [[-2.39, -0.61, 7.0], [-2.85, -3.04, 7.9], [-5.57, -6.49, 7.95], [-5.26, -4.19, 7.5], [-5.86, -0.91, 9.38], [-3.34, -0.02, 9.47], [-7.81, 3.35, 9.54], [-1.36, -4.03, 9.8], [-4.82, -3.99, 11.49], [-5.05, -6.61, 11.68], [-2.56, -3.32, 11.69], [-2.45, -0.96, 11.82], [-1.55, -4.28, 13.58], [-5.97, -3.31, 13.75], [-1.63, -6.63, 13.75], [-5.68, -0.69, 13.92], [-2.25, -0.69, 15.67], [-2.53, -3.31, 15.84], [-5.07, -6.63, 15.84], [-4.99, -4.28, 16.01], [-5.89, -0.96, 17.75], [-1.63, -6.63, 17.92], [-5.97, -3.31, 17.92], [-1.35, -4.01, 18.09], [-4.78, -4.01, 19.84], [-5.07, -6.63, 20.01], [-2.53, -3.31, 20.01], [-2.45, -0.96, 20.18], [-1.55, -4.28, 21.93], [-5.97, -3.31, 22.1], [-1.63, -6.63, 22.1], [-5.68, -0.69, 22.26], [-2.22, -0.74, 23.98], [-2.52, -3.36, 24.2], [-5.05, -6.62, 24.17], [-4.98, -4.26, 24.37], [-5.91, -0.93, 26.07], [-3.47, 0.1, 26.08], [-6.0, -3.3, 26.27], [-1.44, -4.0, 26.54], [-4.92, -3.97, 28.29], [-4.74, -6.74, 28.3], [-2.57, -3.12, 28.49], [-2.85, -0.73, 28.5], [-7.46, -7.24, 7.0], [-7.91, -9.67, 7.9], [-7.38, 0.14, 7.95], [-7.06, 2.44, 7.5], [-7.66, 5.72, 9.38], [-8.4, -6.65, 9.47], [-4.2, -9.91, 9.54], [-6.43, -10.66, 9.8], [-6.62, 2.64, 11.49], [-6.85, 0.02, 11.68], [-4.37, 3.31, 11.69], [-7.51, -7.59, 11.82], [-3.36, 2.35, 13.58], [-7.77, 3.31, 13.75], [-3.44, 0.0, 13.75], [-10.75, -7.32, 13.92], [-7.31, -7.32, 15.67], [-4.34, 3.31, 15.84], [-6.87, -0.0, 15.84], [-6.79, 2.35, 16.01], [-7.69, 5.67, 17.75], [-3.44, 0.0, 17.92], [-7.77, 3.31, 17.92], [-6.41, -10.64, 18.09], [-6.59, 2.62, 19.84], [-6.87, 0.0, 20.01], [-4.34, 3.31, 20.01], [-7.52, -7.59, 20.18], [-3.36, 2.35, 21.93], [-7.77, 3.31, 22.1], [-3.44, 0.0, 22.1], [-10.75, -7.32, 22.26], [-7.3, -7.33, 24.01], [-4.38, 3.33, 24.14], [-6.9, 0.01, 24.15], [-6.83, 2.37, 24.38], [-7.69, 5.69, 26.09], [-8.43, -6.71, 26.31], [-7.88, 3.34, 26.26], [-6.49, -10.57, 26.42], [-6.73, 2.86, 28.26], [-6.78, 0.01, 28.35], [-7.58, -9.96, 28.45], [-7.43, -7.5, 28.65], [-9.26, -0.61, 7.0], [-9.72, -3.04, 7.9], [-0.5, 0.14, 7.95], [-3.45, -10.82, 7.5], [-4.06, -7.54, 9.38], [-10.21, -0.02, 9.47], [-6.0, -3.28, 9.54], [-8.24, -4.03, 9.8], [-3.01, -10.62, 11.49], [-11.92, -6.61, 11.68], [-9.43, -3.32, 11.69], [-9.32, -0.96, 11.82], [-8.42, -4.28, 13.58], [-4.16, -9.94, 13.75], [-8.5, -6.63, 13.75], [-3.88, -7.32, 13.92], [-9.12, -0.69, 15.67], [-9.4, -3.31, 15.84], [-11.94, -6.63, 15.84], [-3.18, -10.91, 16.01], [-4.08, -7.59, 17.75], [-8.5, -6.63, 17.92], [-4.16, -9.94, 17.92], [-8.22, -4.01, 18.09], [-2.98, -10.64, 19.84], [-8.68, 6.63, 20.01], [-9.4, -3.31, 20.01], [-9.32, -0.96, 20.18], [-8.42, -4.28, 21.93], [-4.16, -9.94, 22.1], [-8.5, -6.63, 22.1], [-3.88, -7.32, 22.26], [-9.13, -0.68, 24.03], [-9.44, -3.3, 24.14], [-11.93, -6.61, 24.16], [-3.2, -10.9, 24.36], [-3.97, -7.63, 26.02], [-10.19, -0.01, 26.36], [-4.22, -9.98, 26.28], [-8.23, -4.08, 26.36], [-3.08, -10.63, 28.29], [-0.14, -0.15, 28.3], [-9.33, -3.51, 28.36], [-9.38, -1.1, 28.67], [-9.1, 2.25, 41.0], [-7.66, 1.15, 38.38], [-9.1, 2.25, 35.78], [-7.68, 1.18, 33.24], [-9.25, 2.33, 30.44], [-5.98, 1.83, 41.0], [-4.55, 0.73, 38.38], [-5.99, 1.83, 35.78], [-4.54, 0.75, 33.13], [-6.05, 1.83, 30.69], [-4.77, -1.07, 41.0], [-3.33, -2.17, 38.38], [-4.77, -1.07, 35.78], [-3.34, -2.14, 33.18], [-4.81, -1.01, 30.45], [-1.65, -1.48, 41.0], [-8.88, 4.05, 38.38], [-1.65, -1.48, 35.78], [-8.89, 4.05, 33.13], [-1.61, -1.45, 30.7], [-7.2, 4.73, 41.0], [-5.76, 3.63, 38.38], [-7.2, 4.73, 35.78], [-5.83, 3.63, 33.21], [-7.25, 4.79, 30.32], [-7.35, -8.94, 41.0], [-5.91, -10.04, 38.38], [-7.35, -8.94, 35.78], [-5.86, -10.06, 33.17], [-7.4, -8.94, 30.92], [-4.23, -9.35, 41.0], [-2.79, -10.45, 38.38], [-4.23, -9.35, 35.78], [-2.78, -10.44, 33.25], [-4.28, -9.27, 30.41], [-2.87, 1.42, 41.0], [-1.43, 0.32, 38.38], [-2.87, 1.42, 35.78], [-1.45, 0.33, 33.21], [-2.98, 1.51, 30.4], [-11.68, -5.62, 41.0], [-10.25, -6.72, 38.38], [-11.68, -5.62, 35.78], [-10.21, -6.74, 33.13], [-3.07, -12.15, 30.81], [-8.57, -6.04, 41.0], [-7.13, -7.14, 38.38], [-8.57, -6.04, 35.78], [-7.15, -7.15, 33.32], [-8.74, -5.84, 30.34], [-5.45, -6.45, 41.0], [-4.01, -7.55, 38.38], [-5.45, -6.45, 35.78], [-3.99, -7.58, 33.2], [-5.63, -6.44, 30.88], [-2.33, -6.87, 41.0], [-9.56, -1.34, 38.38], [-2.33, -6.87, 35.78], [-9.56, -1.32, 33.3], [-2.48, -6.82, 30.5], [-9.78, -3.14, 41.0], [-8.35, -4.24, 38.38], [-9.78, -3.14, 35.78], [-8.3, -4.27, 33.18], [-9.82, -3.0, 30.89], [-6.67, -3.55, 41.0], [-5.23, -4.65, 38.38], [-6.67, -3.55, 35.78], [-5.23, -4.66, 33.26], [-6.7, -3.49, 30.41], [-3.55, -3.97, 41.0], [-2.11, -5.07, 38.38], [-3.55, -3.97, 35.78], [-2.09, -5.09, 33.18], [-3.6, -4.01, 30.83], [-7.88, -0.65, 41.0], [-6.45, -1.75, 38.38], [-7.89, -0.65, 35.78], [-6.42, -1.78, 33.17], [-7.91, -0.58, 30.87]], "relaxed_positions_A": [[-2.39, -0.61, 7.0], [-2.85, -3.04, 7.9], [-5.57, -6.49, 7.95], [-5.26, -4.19, 7.5], [-5.86, -0.91, 9.38], [-3.34, -0.02, 9.47], [-7.81, 3.35, 9.54], [-1.36, -4.03, 9.8], [-4.82, -3.99, 11.49], [-5.05, -6.61, 11.68], [-2.56, -3.32, 11.69], [-2.45, -0.96, 11.82], [-1.55, -4.28, 13.58], [-5.97, -3.31, 13.75], [-1.63, -6.63, 13.75], [-5.68, -0.69, 13.92], [-2.25, -0.69, 15.67], [-2.53, -3.31, 15.84], [-5.07, -6.63, 15.84], [-4.99, -4.28, 16.01], [-5.89, -0.96, 17.75], [-1.63, -6.63, 17.92], [-5.97, -3.31, 17.92], [-1.35, -4.01, 18.09], [-4.78, -4.01, 19.84], [-5.07, -6.63, 20.01], [-2.53, -3.31, 20.01], [-2.45, -0.96, 20.18], [-1.55, -4.28, 21.93], [-5.97, -3.31, 22.1], [-1.63, -6.63, 22.1], [-5.68, -0.69, 22.26], [-2.22, -0.74, 23.98], [-2.53, -3.37, 24.21], [-5.06, -6.62, 24.18], [-5.0, -4.27, 24.36], [-5.93, -0.94, 26.08], [-3.48, 0.11, 26.08], [-6.02, -3.31, 26.27], [-1.43, -4.0, 26.53], [-4.89, -3.98, 28.27], [-4.71, -6.73, 28.33], [-2.56, -3.12, 28.48], [-2.87, -0.75, 28.5], [-7.46, -7.24, 7.0], [-7.91, -9.67, 7.9], [-7.38, 0.14, 7.95], [-7.06, 2.44, 7.5], [-7.66, 5.72, 9.38], [-8.4, -6.65, 9.47], [-4.2, -9.91, 9.54], [-6.43, -10.66, 9.8], [-6.62, 2.64, 11.49], [-6.85, 0.02, 11.68], [-4.37, 3.31, 11.69], [-7.51, -7.59, 11.82], [-3.36, 2.35, 13.58], [-7.77, 3.31, 13.75], [-3.44, 0.0, 13.75], [-10.75, -7.32, 13.92], [-7.31, -7.32, 15.67], [-4.34, 3.31, 15.84], [-6.87, 0.0, 15.84], [-6.79, 2.35, 16.01], [-7.69, 5.67, 17.75], [-3.44, 0.0, 17.92], [-7.77, 3.31, 17.92], [-6.41, -10.64, 18.09], [-6.59, 2.62, 19.84], [-6.87, 0.0, 20.01], [-4.34, 3.31, 20.01], [-7.52, -7.59, 20.18], [-3.36, 2.35, 21.93], [-7.77, 3.31, 22.1], [-3.44, 0.0, 22.1], [-10.75, -7.32, 22.26], [-7.31, -7.33, 24.01], [-4.4, 3.33, 24.13], [-6.9, 0.01, 24.16], [-6.84, 2.36, 24.37], [-7.7, 5.69, 26.09], [-8.44, -6.72, 26.33], [-7.88, 3.34, 26.25], [-6.49, -10.56, 26.4], [-6.68, 2.87, 28.24], [-6.74, 0.04, 28.38], [-7.56, -9.96, 28.43], [-7.39, -7.51, 28.68], [-9.26, -0.61, 7.0], [-9.72, -3.04, 7.9], [-0.5, 0.14, 7.95], [-3.45, -10.82, 7.5], [-4.06, -7.54, 9.38], [-10.21, -0.02, 9.47], [-6.0, -3.28, 9.54], [-8.24, -4.03, 9.8], [-3.01, -10.62, 11.49], [-11.92, -6.61, 11.68], [-9.43, -3.32, 11.69], [-9.32, -0.96, 11.82], [-8.42, -4.28, 13.58], [-4.16, -9.94, 13.75], [-8.5, -6.63, 13.75], [-3.88, -7.32, 13.92], [-9.12, -0.69, 15.67], [-9.4, -3.31, 15.84], [-11.94, -6.63, 15.84], [-3.18, -10.91, 16.01], [-4.08, -7.59, 17.75], [-8.5, -6.63, 17.92], [-4.16, -9.94, 17.92], [-8.22, -4.01, 18.09], [-2.98, -10.64, 19.84], [-8.68, 6.63, 20.01], [-9.4, -3.31, 20.01], [-9.32, -0.96, 20.18], [-8.42, -4.28, 21.93], [-4.16, -9.94, 22.1], [-8.5, -6.63, 22.1], [-3.88, -7.32, 22.26], [-9.14, -0.68, 24.03], [-9.44, -3.3, 24.15], [-11.93, -6.61, 24.17], [-3.21, -10.9, 24.35], [-3.97, -7.64, 26.02], [-10.18, -0.01, 26.39], [-4.23, -9.98, 26.26], [-8.25, -4.09, 26.36], [-3.09, -10.64, 28.25], [-0.16, -0.15, 28.33], [-9.38, -3.52, 28.34], [-9.38, -1.12, 28.7], [-9.09, 2.24, 41.0], [-7.65, 1.14, 38.38], [-9.09, 2.24, 35.78], [-7.68, 1.17, 33.24], [-9.24, 2.31, 30.46], [-5.97, 1.83, 41.0], [-4.53, 0.73, 38.38], [-5.97, 1.83, 35.78], [-4.54, 0.75, 33.15], [-6.04, 1.82, 30.71], [-4.75, -1.07, 41.0], [-3.32, -2.17, 38.38], [-4.76, -1.07, 35.78], [-3.34, -2.15, 33.19], [-4.78, -1.0, 30.49], [-1.64, -1.49, 41.0], [-8.87, 4.04, 38.38], [-1.64, -1.49, 35.78], [-8.89, 4.04, 33.13], [-1.59, -1.45, 30.71], [-7.19, 4.73, 41.0], [-5.75, 3.63, 38.38], [-7.19, 4.73, 35.78], [-5.81, 3.63, 33.22], [-7.25, 4.76, 30.34], [-7.34, -8.94, 41.0], [-5.9, -10.05, 38.38], [-7.34, -8.95, 35.78], [-5.85, -10.06, 33.18], [-7.39, -8.95, 30.93], [-4.22, -9.36, 41.0], [-2.78, -10.46, 38.38], [-4.22, -9.36, 35.78], [-2.77, -10.44, 33.26], [-4.27, -9.3, 30.4], [-2.85, 1.41, 41.0], [-1.42, 0.31, 38.38], [-2.86, 1.41, 35.78], [-1.45, 0.33, 33.22], [-2.96, 1.5, 30.41], [-11.67, -5.63, 41.0], [-10.23, -6.73, 38.38], [-11.67, -5.63, 35.78], [-10.22, -6.73, 33.15], [-3.06, -12.16, 30.82], [-8.55, -6.04, 41.0], [-7.12, -7.14, 38.38], [-8.56, -6.04, 35.78], [-7.15, -7.15, 33.34], [-8.71, -5.86, 30.37], [-5.44, -6.46, 41.0], [-4.0, -7.56, 38.38], [-5.44, -6.46, 35.78], [-3.99, -7.58, 33.22], [-5.62, -6.45, 30.89], [-2.32, -6.87, 41.0], [-9.55, -1.34, 38.38], [-2.32, -6.87, 35.78], [-9.56, -1.32, 33.32], [-2.46, -6.83, 30.54], [-9.77, -3.14, 41.0], [-8.33, -4.24, 38.38], [-9.77, -3.14, 35.78], [-8.29, -4.27, 33.18], [-9.79, -3.02, 30.9], [-6.65, -3.56, 41.0], [-5.22, -4.66, 38.38], [-6.66, -3.56, 35.78], [-5.23, -4.66, 33.28], [-6.62, -3.48, 30.46], [-3.54, -3.97, 41.0], [-2.1, -5.07, 38.38], [-3.54, -3.97, 35.78], [-2.09, -5.1, 33.2], [-3.57, -4.03, 30.84], [-7.87, -0.66, 41.0], [-6.43, -1.76, 38.38], [-7.87, -0.66, 35.78], [-6.42, -1.78, 33.19], [-7.87, -0.59, 30.86]], "largest_force_eV_per_A": 0.033}, "run_times": ["structure search with the learned potential PET-MAD and D3 (212 atoms): 368 s on 16 vCPUs (AMD EPYC).", "r²SCAN+rVV10 potentials and edges of a bulk crystal in our DFT code (8 atoms): 9 s on 16 vCPUs (Intel Xeon).", "HSE06 band edges of a bulk crystal in our DFT code (8 atoms): 12 s on 16 vCPUs (AMD EPYC).", "r²SCAN+rVV10 relaxation of a slab in our DFT code, 3 runs (80 to 212 atoms): 36 to 520 s each on 16 vCPUs (AMD EPYC).", "r²SCAN+rVV10 single point of a slab in our DFT code (212 atoms): 1,143 s on 60 vCPUs (Intel Xeon).", "r²SCAN+rVV10 single point of a slab in our DFT code, 2 runs (80 to 132 atoms): 57 to 353 s each on 16 vCPUs (AMD EPYC)."]}